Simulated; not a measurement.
{"series": "Guests at the Σ5 (310)[001] symmetric tilt boundary of Ir (fcc)", "what_changes": "the guest", "about": "These values are gathered from the members' own records, and the series may have further members that aren't given here. A pair of members is compared in the methods that have both. The methods disagree on it if two put it in opposite orders, each by more than any stated margin, and it's otherwise too close to tell if one is within that margin. Signs are counted likewise. A percentage is null where the mean size is within the margin. Agreement between methods doesn't show that they're right.", "quantities": [{"quantity": "segregation energy, in eV: the guest's lowest form at the boundary less its lowest in the bulk, so negative where it's bound", "methods_and_checks": [{"for": ["H", "B", "C", "N", "O", "F", "Mg", "Al", "Si", "P", "S", "Cl", "Ti", "Cu", "Zn", "Ge", "Nb", "Mo", "Ru", "Pd", "Ag", "In", "Sn", "Ta", "W", "Th"], "about": "r²SCAN relaxations, from a learned potential's search, with the other methods as single points on those structures, scaled to their own lattices. They're at 0 K, with one guest in a small periodic cell. In our tests on 14 cases in metals, twice the area moved the lowest segregation energy by 0.04 eV on average (6% of the mean size, and at most 0.20 eV), and the change in the work of separation by 0.05 eV on average (5% of the mean size, and at most 0.39 eV). Harder searches on other potentials found a form over 0.05 eV lower, in the bulk or at the boundary, in none of 40 random cases, and on the faces in 1 of 40. This sort missed its lab check, of segregation energies in metals. Differences between guests' enthalpies in one metal were off by 0.43 eV, or 139% of their measured size. The median of three of our higher-energy boundaries stood for a polycrystal. Ours is the lowest site's energy at 0 K, while a measurement is made hot, and averages over many sites."}, {"for": ["Cr", "Mn", "Co"], "about": "r²SCAN relaxations, from a learned potential's search, with the other methods as single points on those structures, scaled to their own lattices. They're at 0 K, with one guest in a small periodic cell. In our tests on 14 cases in metals, twice the area moved the lowest segregation energy by 0.04 eV on average (6% of the mean size, and at most 0.20 eV), and the change in the work of separation by 0.05 eV on average (5% of the mean size, and at most 0.39 eV). Harder searches on other potentials found a form over 0.05 eV lower, in the bulk or at the boundary, in none of 40 random cases, and on the faces in 1 of 40. This sort missed its lab check, of segregation energies in metals. Differences between guests' enthalpies in one metal were off by 0.43 eV, or 139% of their measured size. The median of three of our higher-energy boundaries stood for a polycrystal. Ours is the lowest site's energy at 0 K, while a measurement is made hot, and averages over many sites."}], "members": [{"member": "H", "r²SCAN": -0.82, "PBEsol": -0.76, "RPBE": -0.73}, {"member": "B", "r²SCAN": -1.77, "PBEsol": -1.95, "RPBE": -1.6}, {"member": "C", "r²SCAN": -1.92, "PBEsol": -1.85, "RPBE": -1.7}, {"member": "N", "r²SCAN": -1.53, "PBEsol": -1.68, "RPBE": -1.42}, {"member": "O", "r²SCAN": -1.51, "PBEsol": -1.67, "RPBE": -1.41}, {"member": "F", "r²SCAN": -1.74, "PBEsol": -1.64, "RPBE": -1.65}, {"member": "Mg", "r²SCAN": -0.62, "PBEsol": -0.71, "RPBE": -0.67}, {"member": "Al", "r²SCAN": -0.18, "PBEsol": -0.23, "RPBE": -0.19}, {"member": "Si", "r²SCAN": -0.91, "PBEsol": -0.86, "RPBE": -0.89}, {"member": "P", "r²SCAN": -2.36, "PBEsol": -2.26, "RPBE": -2.15}, {"member": "S", "r²SCAN": -2.06, "PBEsol": -2.04, "RPBE": -1.8}, {"member": "Cl", "r²SCAN": -2.32, "PBEsol": -2.13, "RPBE": -2.13}, {"member": "Ti", "r²SCAN": -0.24, "PBEsol": -0.22, "RPBE": -0.21}, {"member": "Cr", "r²SCAN": -0.1, "PBEsol": -0.16, "RPBE": -0.13}, {"member": "Mn", "r²SCAN": -0.23, "RPBE": -0.1}, {"member": "Co", "r²SCAN": -0.12, "PBEsol": -0.17, "RPBE": -0.14}, {"member": "Cu", "r²SCAN": -0.23, "PBEsol": -0.23, "RPBE": -0.28}, {"member": "Zn", "r²SCAN": -0.31, "PBEsol": -0.36, "RPBE": -0.38}, {"member": "Ge", "r²SCAN": -0.86, "PBEsol": -0.87, "RPBE": -0.79}, {"member": "Nb", "note": "In PBEsol, at the boundary, there's no value. Another form or spin state lies over 0.05 eV below r²SCAN's lowest there, in that method.", "r²SCAN": -0.34, "RPBE": -0.3}, {"member": "Mo", "r²SCAN": -0.28, "PBEsol": -0.27, "RPBE": -0.26}, {"member": "Ru", "r²SCAN": -0.07, "PBEsol": -0.06, "RPBE": -0.06}, {"member": "Pd", "r²SCAN": -0.62, "PBEsol": -0.56, "RPBE": -0.59}, {"member": "Ag", "r²SCAN": -1.04, "PBEsol": -0.98, "RPBE": -1.01}, {"member": "In", "r²SCAN": -1.15, "PBEsol": -1.24, "RPBE": -1.17}, {"member": "Sn", "r²SCAN": -1.11, "PBEsol": -1.25, "RPBE": -1.14}, {"member": "Ta", "r²SCAN": -0.35, "PBEsol": -0.33, "RPBE": -0.31}, {"member": "W", "r²SCAN": -0.32, "PBEsol": -0.31, "RPBE": -0.29}, {"member": "Th", "r²SCAN": -3.96, "PBEsol": -3.9, "RPBE": -3.61}], "agreement": {"margin": 0.05, "RPBE against r²SCAN": {"on_each_member's_sign": {"agree": 29, "disagree": 0}, "on_each_pair's_order": {"agree": 369, "disagree": 0, "too_close_to_tell": 37}, "mean_difference": 0.0676, "mean_absolute_difference_as_percent_of_the_mean_size": 8.7, "mean_absolute_difference_in_changes_between_members_as_percent_of_their_mean_size": 11.5}, "PBEsol against r²SCAN": {"on_each_member's_sign": {"agree": 27, "disagree": 0}, "on_each_pair's_order": {"agree": 325, "disagree": 1, "too_close_to_tell": 25}, "mean_difference": -0.00704, "mean_absolute_difference_as_percent_of_the_mean_size": 6.6, "mean_absolute_difference_in_changes_between_members_as_percent_of_their_mean_size": 10.0}}}, {"quantity": "change in the ideal work of separation, in eV for each guest, when the boundary is parted into two free faces, with the guest in its lowest form on or just under either face", "methods_and_checks": [{"for": ["H", "B", "C", "N", "O", "F", "Mg", "Al", "Si", "P", "S", "Cl", "Ti", "Cu", "Zn", "Ge", "Nb", "Mo", "Ru", "Pd", "Ag", "In", "Sn", "Ta", "W", "Th"], "about": "r²SCAN relaxations, from a learned potential's search, with the other methods as single points on those structures, scaled to their own lattices. They're at 0 K, with one guest in a small periodic cell. In our tests on 14 cases in metals, twice the area moved the lowest segregation energy by 0.04 eV on average (6% of the mean size, and at most 0.20 eV), and the change in the work of separation by 0.05 eV on average (5% of the mean size, and at most 0.39 eV). Harder searches on other potentials found a form over 0.05 eV lower, in the bulk or at the boundary, in none of 40 random cases, and on the faces in 1 of 40. This sort passed its lab check, of the sign of a guest's effect on cohesion in metals. Most of those measurements are loose, and the size of the change is unchecked."}, {"for": ["Cr", "Mn", "Co"], "about": "r²SCAN relaxations, from a learned potential's search, with the other methods as single points on those structures, scaled to their own lattices. They're at 0 K, with one guest in a small periodic cell. In our tests on 14 cases in metals, twice the area moved the lowest segregation energy by 0.04 eV on average (6% of the mean size, and at most 0.20 eV), and the change in the work of separation by 0.05 eV on average (5% of the mean size, and at most 0.39 eV). Harder searches on other potentials found a form over 0.05 eV lower, in the bulk or at the boundary, in none of 40 random cases, and on the faces in 1 of 40. This sort passed its lab check, of the sign of a guest's effect on cohesion in metals. Most of those measurements are loose, and the size of the change is unchecked."}], "members": [{"member": "H", "r²SCAN": -1.05, "PBEsol": -0.95, "RPBE": -0.95}, {"member": "B", "r²SCAN": -0.59, "PBEsol": -0.39, "RPBE": -0.44}, {"member": "C", "r²SCAN": -0.98, "PBEsol": -0.91, "RPBE": -0.92}, {"member": "N", "r²SCAN": -1.82, "PBEsol": -1.89, "RPBE": -1.87}, {"member": "O", "r²SCAN": -2.75, "PBEsol": -2.91, "RPBE": -2.89}, {"member": "F", "note": "A form on the faces that relaxed about 0.1 eV lower isn't counted, since in it the guest and another defect lie apart.", "r²SCAN": -3.4, "PBEsol": -3.65, "RPBE": -3.37}, {"member": "Mg", "r²SCAN": -0.94, "PBEsol": -1.12, "RPBE": -0.73}, {"member": "Al", "r²SCAN": -0.71, "PBEsol": -0.83, "RPBE": -0.55}, {"member": "Si", "r²SCAN": -1.16, "PBEsol": -1.23, "RPBE": -0.98}, {"member": "P", "r²SCAN": -1.96, "PBEsol": -1.85, "RPBE": -1.81}, {"member": "S", "r²SCAN": -3.56, "PBEsol": -3.37, "RPBE": -3.41}, {"member": "Cl", "r²SCAN": -4.83, "PBEsol": -4.71, "RPBE": -4.7}, {"member": "Ti", "r²SCAN": -0.06, "PBEsol": -0.06, "RPBE": -0.07}, {"member": "Cr", "r²SCAN": -0.15, "PBEsol": -0.06, "RPBE": -0.09}, {"member": "Mn", "r²SCAN": -0.64, "RPBE": -0.46}, {"member": "Co", "r²SCAN": -0.6, "PBEsol": -0.34, "RPBE": -0.34}, {"member": "Cu", "r²SCAN": -0.96, "PBEsol": -1.07, "RPBE": -0.89}, {"member": "Zn", "r²SCAN": -1.13, "PBEsol": -1.25, "RPBE": -1.04}, {"member": "Ge", "r²SCAN": -1.81, "PBEsol": -1.74, "RPBE": -1.69}, {"member": "Nb", "note": "In PBEsol, at the boundary, there's no value. Another form or spin state lies over 0.05 eV below r²SCAN's lowest there, in that method.", "r²SCAN": 0.04, "RPBE": 0.03}, {"member": "Mo", "r²SCAN": 0.02, "PBEsol": 0.03, "RPBE": 0.01}, {"member": "Ru", "r²SCAN": 0.02, "PBEsol": 0.02, "RPBE": 0.01}, {"member": "Pd", "r²SCAN": -0.68, "PBEsol": -0.72, "RPBE": -0.69}, {"member": "Ag", "r²SCAN": -1.25, "PBEsol": -1.3, "RPBE": -1.27}, {"member": "In", "r²SCAN": -1.54, "PBEsol": -1.65, "RPBE": -1.45}, {"member": "Sn", "r²SCAN": -1.98, "PBEsol": -2.01, "RPBE": -1.8}, {"member": "Ta", "r²SCAN": 0.03, "PBEsol": 0.04, "RPBE": 0.03}, {"member": "W", "r²SCAN": 0.01, "PBEsol": 0.02, "RPBE": 0.01}, {"member": "Th", "r²SCAN": -1.45, "PBEsol": -1.4, "RPBE": -1.06}], "agreement": {"margin": 0.05, "RPBE against r²SCAN": {"on_each_member's_sign": {"agree": 24, "disagree": 0, "too_close_to_tell": 5}, "on_each_pair's_order": {"agree": 376, "disagree": 3, "too_close_to_tell": 27}, "mean_difference": 0.0862, "mean_absolute_difference_as_percent_of_the_mean_size": 8.4, "mean_absolute_difference_in_changes_between_members_as_percent_of_their_mean_size": 9.5}, "PBEsol against r²SCAN": {"on_each_member's_sign": {"agree": 23, "disagree": 0, "too_close_to_tell": 4}, "on_each_pair's_order": {"agree": 330, "disagree": 3, "too_close_to_tell": 18}, "mean_difference": -0.000741, "mean_absolute_difference_as_percent_of_the_mean_size": 7.3, "mean_absolute_difference_in_changes_between_members_as_percent_of_their_mean_size": 10.9}}}]}